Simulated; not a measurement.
{"formula": "FrY5S8", "space_group": "C2/m", "property": "Bader charges", "method": {"name": "r²SCAN+rVV10, with Bader's analysis of the density", "program": "our DFT code", "known_error": "In our tests on over 100 crystals, our DFT code's and VASP's mean charges of an element differed by 0.01 e in the median, and by about 0.3 e at most, in perchlorates, where our DFT code's match a calculation with all the electrons."}, "notes": ["Sites are numbered by element in the order of the structure's list, and are given only where an element's atoms differ by 0.05 e or more.", "A Bader charge is not an oxidation state: in a salt it's usually smaller, and in an alloy it also counts how the atoms share the space.", "Our own script averages the atoms' charges, and gives any maximum of the density on a bond between two like atoms of a non-metal or metalloid to those atoms.", "The values leave out spin–orbit coupling.", "The remaining notes are on the crystal's structure and ground state.", "Nearly all the compounds of Fr from which the hull is built are copies of like elements' compounds, so a missing competing phase is likelier than usual.", "The gap in r²SCAN+rVV10 is typically 20 to 30% too narrow, by our tests."], "values": {"mean_charges_e": {"Fr": 0.85, "Y": 2.02, "S": -1.37}, "charges_of_unlike_sites_e": {"S1": -1.37, "S2": -1.42, "S3": -1.34, "S4": -1.35}, "mean_basin_volumes_Å3": {"Fr": 42.6, "Y": 14.6, "S": 33.0}}, "structure": {"cell": {"a": 20.298, "b": 3.988, "c": 9.646, "beta": 103.56}, "sites": [["Fr", "2a", 0, 0, 0], ["Y", "2d", 0, 0.5, 0.5], ["Y", "4i", 0.1568, 0, 0.4491], ["Y", "4i", 0.2015, 0, 0.8408], ["S", "4i", 0.078, 0, 0.6459], ["S", "4i", 0.2725, 0, 0.3546], ["S", "4i", 0.3293, 0, 0.0032], ["S", "4i", 0.4169, 0, 0.6866]], "relaxed_in": "r²SCAN+rVV10", "starting_structure": "a guess, made by putting other elements into another crystal's structure, with its cell estimated from like compounds, by learned potentials and a fit to DFT's volumes"}, "ground_state": {"method": "r²SCAN+rVV10", "program": "our DFT code", "energy_above_hull_meV_per_atom": 4, "magnetic_order": "none"}, "run_times": {"this_property": ["Our DFT code, r²SCAN+rVV10 single point with Bader charges (14 atoms, 120 k-points): 20 s on 16 vCPUs (Intel Xeon)."]}}